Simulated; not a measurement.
{"material": "P-6m2 InSe(0001) on I-42d SiO₂(001)", "family": "junctions of semiconductors and insulators", "design": {"substrate": "SiO2 I-42d", "film": "InSe P-6m2", "fit": 1}, "method": "One abrupt interface between two stoichiometric slabs in vacuum, at 0 K, with the film strained to the substrate. Indices are on the axes of each space group's standard setting. Each crystal was relaxed beforehand in r²SCAN+rVV10 in VASP. The learned potential PET-MAD ranked its faces and endings, and with D3 chose the arrangement, and but for magnetic metals and some other magnets set the film's thinning and inner displacements and each slab's far face, which DFT holds as they are. r²SCAN+rVV10 in our DFT code (PAW, 480 eV, dipole correction) relaxed up to 6 Å on each side of the interface, and the same atoms of each slab alone, for up to three pairs of endings. The values are those of the pair with the highest work of separation less the cost of its two cuts, which is the potential's less what the bare slabs gain in DFT. Band edges are those of the unstrained bulk crystals in HSE06, plus any spin–orbit shift from r²SCAN in VASP, lined up by the atoms' potentials in each slab's middle, and followed to the interface along any field there.", "check_against_measurements": {"summary": "The valence offsets were compared with published measurements on 103 pairs, whatever face was measured, and the conduction offsets on 40, many of them derived from measured gaps. They were 0.91 and 0.93 eV off (root mean square). Half of the valence offsets were within 0.38 eV, but 19 missed by over 1 eV, and the worst by 3.9 eV. Sorted afterwards, those with a face that is said to be made neutral by a partly filled plane, or with a warning of a field, did no better than predicting no change, and those with a gap of over 6 eV were about 1.2 eV off. The work and the dipole are unchecked. About a fifth of the library was added after this comparison: most of its magnets, ordered alloys and semimetals, every crystal of over 24 atoms, and those with Pr, Nd or a noble gas.", "properties": {"valence offset": {"bar": "missed, with a mean error in a change of 0.92 eV, against a bar of 0.35 and 1.76 for predicting no change", "least_change_taken_as_resolved": "0.95 eV"}, "conduction offset": {"bar": "missed, with a mean error in a change of 0.70 eV, against a bar of 0.35 and 1.42 for predicting no change", "least_change_taken_as_resolved": "0.95 eV"}}}, "known_limit": "Our DFT code often warns that a k-mesh, which is shifted off Γ, lacks the crystal's symmetry. For 107 bulk crystals with that warning, the HSE06 gaps were within 0.1 eV of VASP's. Its effect on the slabs is untested.", "warnings": ["Nothing tests how far the two crystals would react in time, or whether this interface could be grown. Other faces, endings or oxygen contents can give very different values."], "caution": "Some of these results are doubtful; see the notes after them.", "substrate": {"formula": "SiO2", "space_group": "I-42d", "lattice_lengths_A": [4.886, 4.886, 7.298], "face": "(001)", "cells_in_the_ending": 1, "outer_planes_before_relaxing": "O, Si at 0.9 Å, O₂ at 1.8 Å, Si at 2.7 Å (the cut goes through a plane of O₂, and leaves it partly filled, with O)", "on_the_relaxed_bare_face": "each element's outermost atom lies at a depth of 0.0 Å for O and 1.2 Å for Si", "hse06_gap_eV": 7.83, "r2scan_rvv10_gap_without_spin_orbit_coupling_eV": 6.53, "spin_orbit_coupling_included": false, "bare_ionisation_energy_eV": 11.33, "bare_electron_affinity_eV": 3.5}, "film": {"formula": "InSe", "space_group": "P-6m2", "lattice_lengths_A": [4.026, 4.026, 16.891], "face": "(0001)", "cells_in_the_ending": 1, "outer_planes_before_relaxing": "Se, In at 1.3 Å", "on_the_relaxed_bare_face": "each element's outermost atom lies at a depth of 0.0 Å for Se and 1.2 Å for In", "note": "The lattice lengths are the unstrained crystal's, and the bare levels the strained film's.", "hse06_gap_eV": 1.1, "r2scan_rvv10_gap_without_spin_orbit_coupling_eV": 0.79, "spin_orbit_coupling_included": true, "bare_ionisation_energy_eV": 5.68, "bare_electron_affinity_eV": 4.57}, "fit": "5 cells of InSe(0001) on 3 of SiO₂(001), with [10-10] along [110], in 71.6 Å² and 170 atoms; the film is strained by +3.0% and −0.9% in the plane and −0.6% along its normal", "values": {"valence_offset_eV": 3.5, "conduction_offset_eV": -3.22, "work_of_separation_J_per_m2": 0.68, "shortest_distance_across_A": 2.08, "interface_dipole_eV": -2.15, "alignment": "straddling (type I), with the lower conduction edge in InSe and the higher valence edge in InSe"}, "standard_errors": {}, "definitions": {"valence_offset_eV": "The film's valence edge less the substrate's.", "conduction_offset_eV": "The film's conduction edge less the substrate's.", "work_of_separation_J_per_m2": "The energy to part the interface into two relaxed slabs, with the film still strained.", "shortest_distance_across_A": "The shortest distance between an atom of the substrate and one of the film.", "interface_dipole_eV": "How far joining raises the film's levels against the substrate's, from where a common vacuum level puts them."}, "search": ["the learned potential PET-MAD, with D3's dispersion, relaxed 32 placings, and has a work of separation of 0.68 J/m² for this one", "SiO₂ ends, before relaxing and in one cell of its face, in O, Si at 0.9 Å, O₂ at 1.8 Å, Si at 2.7 Å (the cut goes through a plane of O₂, and leaves it partly filled, with O)", "InSe ends, before relaxing and in one cell of its face, in Se, In at 1.3 Å"], "other_endings": [], "bonding": "shortest distance across 2.08 Å (In–O, the film's atom first); contacts within 1.17 times their covalent radii and 0.7 Å of both atoms' shortest: In–O 1.4 per nm² at 2.08 Å, Se–Si 1.4 per nm² at 2.40 Å", "structure": {"cell_A": [[4.886, 4.886, 0.0], [-9.771, 4.886, 0.0], [0.0, 0.0, 64.0]], "symbols": "O Si O O Si O O Si O O Si O O Si O O Si O O Si O O Si O O Si O O Si O O Si O O Si O O Si O O Si O O Si O O Si O O Si O O Si O O Si O O Si O O Si O O Si O O Si O O Si O O Si O O Si O O Si O O Si O O Si O O Si O Se In In Se Se In In Se Se In In Se Se In In Se Se In In Se Se In In Se Se In In Se Se In In Se Se In In Se Se In In Se Se In In Se Se In In Se Se In In Se Se In In Se Se In In Se Se In In Se Se In In Se Se In In Se Se In In Se Se In In Se", "substrate_atoms": 90, "positions_from_the_learned_potential_A": [[-2.71, 8.05, 7.11], [-7.09, 4.27, 8.0], [-5.57, 4.53, 8.42], [-3.1, 5.3, 8.86], [-4.55, 5.08, 9.54], [-0.26, 6.45, 10.16], [-4.33, 8.88, 10.72], [-4.83, 7.49, 11.35], [-3.69, 6.84, 12.28], [-1.26, 7.82, 12.22], [-2.44, 7.33, 13.18], [-2.97, 8.55, 14.09], [-1.92, 6.11, 14.09], [-7.33, 4.89, 15.01], [-6.11, 4.36, 15.92], [-3.66, 5.41, 15.92], [-4.89, 4.89, 16.83], [-0.53, 6.11, 17.74], [-4.36, 8.55, 17.74], [-4.89, 7.33, 18.66], [-3.62, 6.91, 19.59], [-6.08, 3.08, 19.51], [-2.36, 7.4, 20.46], [-2.72, 8.57, 21.51], [-1.73, 6.12, 21.23], [-7.43, 4.9, 22.54], [-6.14, 4.87, 23.49], [-3.87, 5.85, 22.64], [-4.85, 5.76, 23.93], [-5.2, 7.35, 24.21], [2.18, 3.16, 7.11], [2.69, 4.27, 8.0], [4.2, 4.53, 8.42], [-7.98, 5.3, 8.86], [-9.44, 5.08, 9.54], [-5.14, 6.45, 10.16], [0.55, 4.0, 10.72], [0.06, 2.61, 11.35], [1.2, 1.95, 12.28], [-6.14, 7.82, 12.22], [-7.33, 7.33, 13.18], [1.92, 3.66, 14.09], [-6.8, 6.11, 14.09], [2.44, 4.89, 15.01], [3.66, 4.36, 15.92], [-8.55, 5.41, 15.92], [0.0, 0.0, 16.83], [-5.41, 6.11, 17.74], [0.53, 3.66, 17.74], [0.0, 2.44, 18.66], [1.23, 1.92, 19.55], [-6.07, 7.7, 19.69], [2.37, 2.48, 20.54], [1.94, 3.87, 21.23], [-7.27, 6.27, 21.71], [2.2, 5.0, 22.34], [3.3, 4.59, 23.44], [-8.7, 4.72, 23.54], [-5.14, 8.94, 24.11], [0.2, 2.49, 23.74], [-2.71, 3.16, 7.11], [-2.2, 4.27, 8.0], [-0.68, 4.53, 8.42], [1.79, 5.3, 8.86], [0.33, 5.08, 9.54], [-0.26, 1.56, 10.16], [-4.33, 4.0, 10.72], [-4.83, 2.61, 11.35], [-3.69, 1.95, 12.28], [-1.26, 2.93, 12.22], [-2.44, 2.44, 13.18], [-2.97, 3.66, 14.09], [-1.92, 1.22, 14.09], [-2.44, 4.89, 15.01], [-1.22, 4.36, 15.92], [1.22, 5.41, 15.92], [-0.0, 4.89, 16.83], [-0.53, 1.22, 17.74], [-4.36, 3.66, 17.74], [0.0, 7.33, 18.66], [-3.67, 1.88, 19.55], [-1.21, 2.9, 19.63], [-2.52, 2.52, 20.48], [-3.09, 3.85, 21.18], [-2.18, 1.46, 21.64], [-2.59, 5.06, 22.1], [-1.68, 4.48, 23.32], [0.8, 5.17, 23.15], [-0.19, 3.95, 23.56], [-4.12, 5.08, 25.14], [2.78, 3.21, 56.89], [1.13, 1.56, 55.64], [1.13, 1.57, 52.85], [2.78, 3.21, 51.6], [0.52, 3.88, 48.48], [2.78, 3.2, 47.24], [2.77, 3.2, 44.45], [0.52, 3.88, 43.21], [2.79, 3.21, 40.09], [1.14, 1.56, 38.84], [1.13, 1.57, 36.05], [2.78, 3.21, 34.81], [0.52, 3.88, 31.69], [2.77, 3.22, 30.48], [2.6, 3.28, 27.7], [0.41, 3.99, 26.41], [-0.15, 6.14, 56.89], [-1.8, 4.49, 55.64], [-1.8, 4.5, 52.85], [-0.15, 6.15, 51.6], [-2.41, 6.81, 48.48], [-0.15, 6.13, 47.24], [-0.16, 6.14, 44.45], [-2.42, 6.81, 43.21], [-0.14, 6.15, 40.09], [-1.79, 4.49, 38.84], [-1.8, 4.5, 36.05], [-0.15, 6.15, 34.81], [-2.41, 6.81, 31.69], [-0.15, 6.14, 30.51], [-0.1, 6.2, 27.78], [-2.2, 6.96, 26.44], [-1.13, 2.23, 56.89], [2.11, 5.47, 55.64], [2.11, 5.47, 52.85], [-1.13, 2.24, 51.6], [-3.39, 2.9, 48.48], [-1.13, 2.23, 47.24], [-1.14, 2.23, 44.45], [-3.39, 2.9, 43.21], [-1.12, 2.24, 40.09], [2.11, 5.47, 38.84], [2.11, 5.47, 36.05], [-1.13, 2.24, 34.81], [-3.39, 2.9, 31.69], [-1.12, 2.21, 30.47], [-1.1, 2.25, 27.65], [-3.27, 2.68, 26.41], [-7.97, 4.19, 56.89], [-4.73, 7.42, 55.64], [-4.73, 7.43, 52.85], [-7.97, 4.19, 51.6], [4.43, 4.86, 48.48], [-7.97, 4.18, 47.24], [-7.98, 4.18, 44.45], [4.42, 4.86, 43.21], [-7.96, 4.19, 40.09], [-4.73, 7.43, 38.84], [-4.73, 7.43, 36.05], [-7.97, 4.19, 34.81], [4.43, 4.86, 31.69], [-7.98, 4.17, 30.53], [-7.94, 4.08, 27.8], [4.47, 4.73, 26.41], [-4.06, 5.16, 56.89], [-5.71, 3.51, 55.64], [-5.71, 3.52, 52.85], [-4.06, 5.17, 51.6], [-6.32, 5.83, 48.48], [-4.06, 5.16, 47.24], [-4.07, 5.16, 44.45], [-6.32, 5.83, 43.21], [-4.05, 5.17, 40.09], [-5.7, 3.52, 38.84], [-5.71, 3.52, 36.05], [-4.06, 5.17, 34.81], [-6.32, 5.83, 31.69], [-4.04, 5.16, 30.22], [-4.03, 5.16, 27.22], [-6.59, 5.92, 26.64]], "relaxed_positions_A": [[-2.71, 8.05, 7.11], [-7.09, 4.27, 8.0], [-5.57, 4.53, 8.42], [-3.1, 5.3, 8.86], [-4.55, 5.08, 9.54], [-0.26, 6.45, 10.16], [-4.33, 8.88, 10.72], [-4.83, 7.49, 11.35], [-3.69, 6.84, 12.28], [-1.26, 7.82, 12.22], [-2.44, 7.33, 13.18], [-2.97, 8.55, 14.09], [-1.92, 6.11, 14.09], [-7.33, 4.89, 15.01], [-6.11, 4.36, 15.92], [-3.66, 5.41, 15.92], [-4.89, 4.89, 16.83], [-0.53, 6.11, 17.74], [-4.36, 8.55, 17.74], [-4.89, 7.33, 18.66], [-3.62, 6.9, 19.58], [-6.09, 3.08, 19.5], [-2.36, 7.39, 20.46], [-2.73, 8.56, 21.5], [-1.72, 6.11, 21.24], [-7.42, 4.9, 22.53], [-6.13, 4.86, 23.47], [-3.86, 5.85, 22.63], [-4.84, 5.76, 23.92], [-5.19, 7.35, 24.2], [2.18, 3.16, 7.11], [2.69, 4.27, 8.0], [4.2, 4.53, 8.42], [-7.98, 5.3, 8.86], [-9.44, 5.08, 9.54], [-5.14, 6.45, 10.16], [0.55, 4.0, 10.72], [0.06, 2.61, 11.35], [1.2, 1.95, 12.28], [-6.14, 7.82, 12.22], [-7.33, 7.33, 13.18], [1.92, 3.66, 14.09], [-6.8, 6.11, 14.09], [2.44, 4.89, 15.01], [3.66, 4.36, 15.92], [-8.55, 5.41, 15.92], [0.0, 0.0, 16.83], [-5.41, 6.11, 17.74], [0.53, 3.66, 17.74], [0.0, 2.44, 18.66], [1.23, 1.92, 19.54], [-6.07, 7.7, 19.69], [2.36, 2.48, 20.53], [1.92, 3.88, 21.21], [-7.26, 6.27, 21.7], [2.2, 4.99, 22.34], [3.31, 4.56, 23.42], [-8.69, 4.71, 23.54], [-5.13, 8.93, 24.1], [0.21, 2.48, 23.63], [-2.71, 3.16, 7.11], [-2.2, 4.27, 8.0], [-0.68, 4.53, 8.42], [1.79, 5.3, 8.86], [0.33, 5.08, 9.54], [-0.26, 1.56, 10.16], [-4.33, 4.0, 10.72], [-4.83, 2.61, 11.35], [-3.69, 1.95, 12.28], [-1.26, 2.93, 12.22], [-2.44, 2.44, 13.18], [-2.97, 3.66, 14.09], [-1.92, 1.22, 14.09], [-2.44, 4.89, 15.01], [-1.22, 4.36, 15.92], [1.22, 5.41, 15.92], [0.0, 4.89, 16.83], [-0.53, 1.22, 17.74], [-4.36, 3.66, 17.74], [0.0, 7.33, 18.66], [-3.67, 1.89, 19.55], [-1.21, 2.91, 19.62], [-2.51, 2.52, 20.48], [-3.07, 3.84, 21.19], [-2.17, 1.45, 21.63], [-2.57, 5.06, 22.12], [-1.67, 4.49, 23.35], [0.81, 5.17, 23.17], [-0.17, 3.95, 23.59], [-4.13, 5.07, 25.13], [2.76, 3.22, 56.86], [1.11, 1.57, 55.61], [1.1, 1.58, 52.82], [2.76, 3.23, 51.58], [0.5, 3.89, 48.46], [2.76, 3.22, 47.21], [2.75, 3.22, 44.42], [0.49, 3.89, 43.18], [2.76, 3.23, 40.06], [1.11, 1.58, 38.81], [1.1, 1.58, 36.03], [2.76, 3.23, 34.78], [0.5, 3.89, 31.66], [2.74, 3.23, 30.46], [2.58, 3.28, 27.68], [0.36, 4.0, 26.35], [-0.17, 6.15, 56.86], [-1.82, 4.5, 55.61], [-1.83, 4.51, 52.82], [-0.18, 6.16, 51.58], [-2.43, 6.82, 48.46], [-0.18, 6.15, 47.21], [-0.18, 6.15, 44.42], [-2.44, 6.82, 43.18], [-0.17, 6.16, 40.06], [-1.82, 4.51, 38.81], [-1.83, 4.51, 36.03], [-0.18, 6.16, 34.78], [-2.43, 6.82, 31.66], [-0.18, 6.15, 30.48], [-0.13, 6.21, 27.75], [-2.22, 6.99, 26.41], [-1.15, 2.24, 56.86], [2.09, 5.48, 55.61], [2.08, 5.49, 52.82], [-1.15, 2.25, 51.58], [-3.41, 2.91, 48.46], [-1.15, 2.24, 47.21], [-1.16, 2.24, 44.42], [-3.42, 2.91, 43.18], [-1.15, 2.25, 40.06], [2.09, 5.48, 38.81], [2.08, 5.49, 36.03], [-1.15, 2.25, 34.78], [-3.41, 2.91, 31.66], [-1.14, 2.23, 30.45], [-1.13, 2.25, 27.64], [-3.29, 2.68, 26.37], [-7.99, 4.2, 56.86], [-4.75, 7.43, 55.61], [-4.76, 7.44, 52.82], [-7.99, 4.2, 51.58], [4.41, 4.87, 48.46], [-7.99, 4.19, 47.21], [-8.0, 4.19, 44.42], [4.4, 4.87, 43.18], [-7.99, 4.2, 40.06], [-4.75, 7.44, 38.81], [-4.76, 7.44, 36.03], [-7.99, 4.2, 34.78], [4.41, 4.87, 31.66], [-8.0, 4.18, 30.51], [-7.96, 4.11, 27.78], [4.45, 4.74, 26.39], [-4.08, 5.18, 56.86], [-5.73, 3.52, 55.61], [-5.74, 3.53, 52.82], [-4.08, 5.18, 51.58], [-6.34, 5.85, 48.46], [-4.08, 5.17, 47.21], [-4.09, 5.17, 44.42], [-6.35, 5.85, 43.18], [-4.08, 5.18, 40.06], [-5.73, 3.53, 38.81], [-5.74, 3.53, 36.03], [-4.08, 5.18, 34.78], [-6.34, 5.85, 31.66], [-4.07, 5.17, 30.2], [-4.04, 5.18, 27.21], [-6.62, 5.94, 26.6]], "largest_force_eV_per_A": 0.078}, "notes_on_the_results": {"warnings": ["Alone, the slab of SiO₂ has states deep in its gap, as a face that isn't fully reconstructed does. Its bare levels, the dipole and the work may therefore be far from a real surface's, and so may the line-up where the crystals hardly bond.", "The joined cell has rearranged, moving an atom of O in SiO₂ by 1.9 Å, and another search could end elsewhere.", "Alone, the slab of SiO₂ has rearranged, moving an atom of O by 1.7 Å, much as in the joined cell. Its bare levels are that slab's, and the work is measured against it."]}, "run_times": ["structure search with the learned potential PET-MAD and D3 (170 atoms): 490 s on 16 vCPUs (Intel Xeon).", "r²SCAN+rVV10 potentials and edges of a bulk crystal in our DFT code, 2 runs (6 to 8 atoms): 6 to 7 s each on 16 vCPUs (AMD EPYC).", "HSE06 band edges of a bulk crystal in our DFT code, 2 runs (6 to 8 atoms): 8 to 10 s each on 16 vCPUs (AMD EPYC).", "r²SCAN+rVV10 relaxation of a slab in our DFT code, 3 runs (80 to 170 atoms): 70 to 575 s each on 16 vCPUs (AMD EPYC, Intel Xeon).", "r²SCAN+rVV10 single point of a slab in our DFT code, 3 runs (80 to 170 atoms): 27 to 241 s each on 16 vCPUs (AMD EPYC, Intel Xeon)."]}